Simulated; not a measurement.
{"formula": "FrBa2Nb3O10", "space_group": "P4/mmm", "property": "phonon spectrum", "method": {"name": "harmonic phonons by finite displacements in r²SCAN", "program": "Our DFT code for the forces and phonopy 4.13 for the interpolation, with our own scripts for the force constants and sums", "known_error": "In our tests of r²SCAN, 11 of 136 crystals with a measured structure had an imaginary mode, and in 7 crystals whose lowest mode was at 20i to 73i cm⁻¹, VASP's lay within 9 cm⁻¹ of it."}, "notes": ["The force constants are from frozen waves at 6 distinct wavevectors, on a superlattice that is at least 7 Å across.", "The LO–TO splitting is from Born charges and ε∞ found by perturbation theory in our DFT code with r²SCAN.", "The zone's boundary is listed only where a wave doubles the cell.", "The dispersion's lines are in the reciprocal axes of the conventional cell, and run from Γ up to the wave that doubles the primitive cell. A point with * is interpolated, which is least sure for the lowest branches, and can make a real mode imaginary. At ζ = 0 the longitudinal modes have their shift for that direction. On a superlattice under 10 Å across, a low mode with * can be off by half or more, as one was in our test of HfVGe.", "A negative frequency is an imaginary one.", "The vibrations are calculated without spin–orbit coupling, which can shift them with such heavy atoms.", "The remaining notes are on the crystal's structure and ground state.", "Nearly all the compounds of Fr from which the hull is built are copies of like elements' compounds, so a missing competing phase is likelier than usual.", "The gap in r²SCAN is typically 20 to 30% too narrow, by our tests."], "caution": "Some of these results are doubtful; see the notes after them.", "values": {"has_imaginary_modes": true, "most_imaginary_frequency_cm-1": -48, "most_imaginary_at": "A", "highest_frequency_cm-1": 949, "optical_frequencies_at_gamma_cm-1": [38, 38, 43, 54, 54, 60, 60, 84, 101, 101, 109, 109, 125, 127, 127, 157, 167, 180, 180, 181, 181, 238, 238, 241, 241, 246, 246, 281, 298, 303, 319, 319, 401, 425, 453, 479, 479, 480, 480, 548, 548, 592, 660, 904, 949], "frequencies_at_zone_boundary_cm-1": {"M": [-48, 29, 64, 64, 110, 113, 117, 117, 122, 122, 134, 134, 149, 149, 154, 171, 180, 180, 185, 185, 226, 255, 255, 337, 337, 342, 342, 354, 354, 354, 354, 392, 392, 412, 417, 417, 429, 429, 450, 453, 477, 528, 568, 749, 763, 886, 888, 898], "A": [-48, 29, 64, 64, 110, 113, 118, 118, 122, 122, 132, 132, 153, 153, 158, 167, 178, 178, 185, 185, 226, 255, 255, 337, 337, 342, 342, 353, 353, 355, 355, 392, 392, 412, 417, 417, 429, 429, 450, 453, 478, 528, 568, 749, 763, 885, 890, 897], "Z": [20, 20, 30, 30, 34, 43, 53, 53, 62, 62, 88, 100, 100, 109, 109, 125, 127, 127, 157, 177, 180, 180, 181, 181, 239, 239, 240, 240, 246, 246, 281, 298, 303, 319, 319, 421, 453, 453, 479, 479, 480, 480, 548, 548, 660, 684, 946, 949], "X": [30, 33, 69, 75, 84, 85, 89, 98, 98, 101, 102, 108, 139, 144, 160, 169, 172, 191, 222, 229, 233, 243, 264, 278, 292, 297, 323, 324, 340, 345, 345, 346, 359, 364, 403, 409, 420, 424, 467, 471, 491, 526, 543, 700, 706, 834, 885, 893], "R": [30, 33, 68, 75, 84, 85, 93, 96, 101, 101, 102, 103, 142, 149, 160, 160, 168, 198, 220, 233, 234, 240, 264, 281, 287, 297, 323, 324, 340, 345, 346, 350, 359, 360, 404, 408, 420, 424, 467, 471, 492, 526, 543, 700, 706, 834, 885, 893]}, "dispersion_cm-1": {"(ζ, 0, 0)": {"ζ = 0": [0, 0, 0, 38, 38, 43, 54, 60, 60, 78, 84, 101, 109, 109, 125, 127, 127, 149, 157, 167, 180, 180, 181, 237, 238, 241, 241, 245, 246, 281, 298, 303, 319, 319, 401, 407, 425, 453, 479, 480, 480, 516, 548, 592, 660, 732, 904, 949], "ζ = 1/8*": [-42, 27, 27, 35, 42, 45, 67, 68, 70, 82, 109, 111, 116, 136, 138, 139, 146, 164, 165, 199, 199, 213, 236, 237, 242, 243, 251, 253, 266, 278, 297, 306, 321, 338, 395, 405, 429, 448, 474, 475, 510, 528, 546, 597, 663, 757, 899, 937], "ζ = 1/4*": [24, 32, 42, 45, 57, 63, 75, 76, 78, 107, 113, 113, 137, 153, 154, 170, 176, 185, 201, 223, 225, 229, 235, 250, 256, 263, 266, 274, 305, 307, 321, 326, 333, 355, 387, 401, 443, 451, 459, 461, 522, 539, 541, 640, 681, 796, 891, 915], "ζ = 1/2": [30, 33, 69, 75, 84, 85, 89, 98, 98, 101, 102, 108, 139, 144, 160, 169, 172, 191, 222, 229, 233, 243, 264, 278, 292, 297, 323, 324, 340, 345, 345, 346, 359, 364, 403, 409, 420, 424, 467, 471, 491, 526, 543, 700, 706, 834, 885, 893]}, "(ζ, ζ, 0)": {"ζ = 0": [0, 0, 0, 38, 38, 43, 54, 60, 60, 78, 84, 101, 109, 109, 125, 127, 127, 149, 157, 167, 180, 180, 181, 237, 238, 241, 241, 245, 246, 281, 298, 303, 319, 319, 401, 407, 425, 453, 479, 480, 480, 516, 548, 592, 660, 732, 904, 949], "ζ = 1/4*": [29, 51, 54, 63, 71, 95, 101, 105, 112, 135, 149, 153, 161, 163, 167, 178, 182, 205, 217, 233, 234, 234, 256, 256, 259, 267, 273, 288, 307, 318, 339, 350, 354, 391, 409, 410, 442, 447, 452, 454, 506, 536, 553, 684, 706, 826, 887, 903], "ζ = 1/2": [-48, 29, 64, 64, 110, 113, 117, 117, 122, 122, 134, 134, 149, 149, 154, 171, 180, 180, 185, 185, 226, 255, 255, 337, 337, 342, 342, 354, 354, 354, 354, 392, 392, 412, 417, 417, 429, 429, 450, 453, 477, 528, 568, 749, 763, 886, 888, 898]}, "(0, 0, ζ)": {"ζ = 0": [0, 0, 0, 38, 38, 54, 54, 60, 60, 61, 84, 101, 101, 109, 109, 125, 127, 127, 157, 177, 180, 180, 181, 181, 238, 238, 241, 241, 246, 246, 281, 298, 303, 319, 319, 421, 453, 453, 479, 479, 480, 480, 548, 548, 660, 684, 946, 949], "ζ = 1/4*": [12, 12, 19, 35, 35, 53, 53, 54, 62, 62, 86, 101, 101, 109, 109, 125, 127, 127, 157, 177, 180, 180, 181, 181, 239, 239, 241, 241, 246, 246, 281, 298, 303, 319, 319, 421, 453, 453, 479, 479, 480, 480, 548, 548, 660, 684, 946, 949], "ζ = 1/2": [20, 20, 30, 30, 34, 43, 53, 53, 62, 62, 88, 100, 100, 109, 109, 125, 127, 127, 157, 177, 180, 180, 181, 181, 239, 239, 240, 240, 246, 246, 281, 298, 303, 319, 319, 421, 453, 453, 479, 479, 480, 480, 548, 548, 660, 684, 946, 949]}}, "density_of_states": {"bin_width_cm-1": 50, "percent_of_modes": [5, 9, 12, 12, 10, 8, 10, 5, 8, 5, 4, 1, 0, 2, 2, 0, 1, 4, 1], "percent_imaginary": 0.4}, "mean_frequency_cm-1": null, "zero_point_energy_meV_per_atom": null, "vibrational_entropy_J_per_K_mol_atoms": null, "isochoric_heat_capacity_J_per_K_mol_atoms": null}, "structure": {"cell": {"a": 3.982, "c": 15.875}, "sites": [["Fr", "1a", 0, 0, 0], ["Ba", "2g", 0, 0, 0.3578], ["Nb", "1d", 0.5, 0.5, 0.5], ["Nb", "2h", 0.5, 0.5, 0.2126], ["O", "2e", 0, 0.5, 0.5], ["O", "2h", 0.5, 0.5, 0.1022], ["O", "2h", 0.5, 0.5, 0.3763], ["O", "4i", 0, 0.5, 0.237]], "relaxed_in": "r²SCAN", "starting_structure": "a guess, made by putting other elements into another crystal's structure, with its cell estimated from like compounds, by learned potentials and a fit to DFT's volumes"}, "ground_state": {"method": "r²SCAN", "program": "our DFT code", "energy_above_hull_meV_per_atom": 0, "magnetic_order": "none"}, "notes_on_the_results": {"notes": ["There are imaginary modes at 2 of the 6 wavevectors that were calculated. The lowest calculated mode is 48i cm⁻¹ at A. It has 100% of its kinetic energy on O, and moves the atoms mostly perpendicular to c. O moves furthest. So the crystal would distort at 0 K, unless zero-point motion prevents it. Heat can make such a structure stable, which harmonic phonons can't show.", "The optical frequencies at Γ are without the shift of the longitudinal modes, which takes none above the highest.", "The sums over the modes don't count as values, since they need every mode to be real. With every imaginary mode, which is 0.4% of all, taken as a real one of the same size, the sums over the zone give a mean frequency of 309 cm⁻¹, a zero-point energy of 57.5 meV per atom, and at 298 K an entropy of 24.8 and a heat capacity of 20.1 J/(K·mol of atoms)."]}, "run_times": {"this_property": ["Our DFT code, r²SCAN single point (16 atoms, 128 k-points): 38 s on 4 vCPUs (Intel Xeon).", "Our DFT code, r²SCAN single point, 51 runs: from 14 s (16 atoms, 128 k-points) to 1.9 min (32 atoms, 64 k-points) on 16 vCPUs, summing to 54 min.", "Our DFT code, r²SCAN DFPT permittivity and Born charges with their ground state (16 atoms, 64 k-points, 128-point k-mesh for the field's response in a reduced basis): 2.4 min on 16 vCPUs (Intel Xeon).", "phonopy, phonon spectrum and thermal properties from given force constants (16 atoms): 3 s on 4 vCPUs (AMD EPYC).", "phonopy, phonon density of states from given force constants (16 atoms): 2 s on 4 vCPUs (AMD EPYC).", "phonopy, phonon dispersion from given force constants (16 atoms): 2 s on 4 vCPUs (AMD EPYC).", "Together these used 15 vCPU-hours."]}}